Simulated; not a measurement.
{"formula": "MnRu4Al3", "space_group": "P4/mmm", "property": "magnetic ground state among collinear orders", "method": {"name": "r²SCAN", "program": "dft", "known_error": "On metals of V to Ni other than oxides and halides in our tests, it told rightly whether a magnet has a net moment or is an antiferromagnet in 82 of 96, made strong magnets' net moments 14% too large on average, and gave moments to 13 of 22 that have no magnetic order. Its competing phases and elements may have used one too. Put on one zero, their energies agreed within 0.13 meV per atom in nine of ten, but about one magnetic run in fifty ended in another state."}, "notes": ["The moments are spins alone, and a site's is that within a sphere whose radius is about 0.4 of its atom's shortest bond.", "Plain r²SCAN's moments in the antiferromagnetic metals that we tested were about right where the measured ones are large, but 1 to 2 μB too high where those are about 2 μB or less. Plain r²SCAN also gives moments, small or large, to many metals that have no magnetic order."], "caution": "Some of these results are doubtful; see the notes after them.", "values": {"magnetic_order": "antiferromagnetic", "kind_of_order_is_decided_in_this_method": true, "net_moment_μB_per_formula_unit": 0.0, "site_moments_μB": {"Mn": [2.98, -2.98], "Ru": [0.14, -0.14, 0.0]}, "list_of_orders": [{"order": "the ground state's order (spins opposed in half of the Mn–Mn pairs at 4.21 Å, all at 5.95 Å and none at 5.97 Å)", "energy_meV_per_magnetic_atom": -34}, {"order": "spins opposed in all of the Mn–Mn pairs at 4.21 Å, none at 5.95 Å and none at 5.97 Å", "energy_meV_per_magnetic_atom": -27}, {"order": "spins opposed in half of the Mn–Mn pairs at 4.21 Å, all at 5.95 Å and all at 5.97 Å", "energy_meV_per_magnetic_atom": -12.6}, {"order": "spins opposed in all of the Mn–Mn pairs at 4.21 Å, none at 5.95 Å and all at 5.97 Å", "energy_meV_per_magnetic_atom": -0.7}, {"order": "parallel spins", "energy_meV_per_magnetic_atom": 0}]}, "structure": {"cell": {"a": 4.207, "c": 5.962}, "sites": [["Mn", "1a", 0, 0, 0], ["Ru", "4i", 0, 0.5, 0.2486], ["Al", "1b", 0, 0, 0.5], ["Al", "1c", 0.5, 0.5, 0], ["Al", "1d", 0.5, 0.5, 0.5]], "relaxed_in": "r²SCAN", "starting_structure": "a guess, made by putting other elements into another crystal's structure, and relaxing or resizing it with learned potentials"}, "ground_state": {"method": "r²SCAN", "program": "dft", "energy_above_hull_meV_per_atom": 0}, "notes_on_the_results": {"notes": ["By their coarse meshes of k-points, the list's energies can be several meV off.", "Spins are opposed in half of the Mn–Mn pairs at 4.21 Å and in 2/3 at 5.95 Å. The spins form alternating (100) layers, 4.2 Å apart.", "This is the lowest state found from seven collinear starts. The list's distances and energies, per Mn, are from rougher runs with fewer k-points, on the structure relaxed from parallel spins. With the two compared states relaxed and with the full k-points, this state lies 37 meV per Mn below parallel spins. The list leaves out further states, from +9.1 up."]}}